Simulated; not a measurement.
{"series": "Core-level shifts of Sr in monoclinic ZrO₂", "what_changes": "its site, its partner and the charge", "about": "These values are gathered from the members' own records, and the series may have further members that aren't given here. A pair of members is compared in the methods that have both. The methods disagree on it if two put it in opposite orders, each by more than any stated margin, and it's otherwise too close to tell if one is within that margin. Signs are counted likewise. A percentage is null where the mean size is within the margin. Agreement between methods doesn't show that they're right.", "quantities": [{"quantity": "its Sr 3d shift, against the line of Sr_Zr(-2) in the same crystal, in eV", "methods_and_checks": ["Each is a ΔSCF shift in VASP, with a whole core hole, on r²SCAN's structure in a cell of 144 sites, and is positive for a higher binding energy. A small v is a vacancy. This method missed its lab check: r²SCAN's shifts of hosts' atoms were a mean 56% off those measured for the same bonds at surfaces, at interfaces and in films, mostly too large at charged defects and too small at neutral ones, and its shifts of guests were 89% off. That of Si–H in silicon had the wrong sign, and no metal's line was checked."], "members": [{"member": "Al_Zr–Sr_Zr(-3)", "note": "The Sr has 7 O at 2.30 to 2.57 Å.", "r²SCAN": 0.22, "HSE06": 0.22, "PBEsol": 0.2}, {"member": "C_O–Sr_Zr(+2)", "note": "The Sr has 6 O at 2.34 to 2.48 Å and 1 C at 2.95 Å. The empty site of O is of kind 2 of 2, which has 3 Zr at 2.05 to 2.16 Å in the perfect crystal.", "r²SCAN": 1.95, "HSE06": 2.02, "PBEsol": 1.85}, {"member": "C_O–Sr_Zr(-2)", "note": "The Sr has 6 O at 2.30 to 2.50 Å and 1 C at 2.54 Å. The site of O that holds C is of kind 1 of 2, which has 4 Zr at 2.15 to 2.27 Å in the perfect crystal.", "r²SCAN": 0.27, "HSE06": 0.26, "PBEsol": 0.24}, {"member": "C_O–Sr_Zr(0)", "note": "The Sr has 6 O at 2.29 to 2.56 Å and 1 C at 2.76 Å. The empty site of O is of kind 2 of 2, which has 3 Zr at 2.05 to 2.16 Å in the perfect crystal.", "r²SCAN": 1.1, "HSE06": 1.12, "PBEsol": 1.04}, {"member": "Cl_O–Sr_Zr(+3)", "note": "The Sr has 7 O at 2.24 to 2.82 Å and 1 Cl at 3.09 Å. The empty site of O is of kind 2 of 2, which has 3 Zr at 2.05 to 2.16 Å in the perfect crystal.", "r²SCAN": 2.39, "HSE06": 2.5, "PBEsol": 2.26}, {"member": "Cl_O–Sr_Zr(-1)", "note": "The Sr has 6 O at 2.29 to 2.51 Å and 1 Cl at 2.75 Å. The site of O that holds Cl is of kind 2 of 2, which has 3 Zr at 2.05 to 2.16 Å in the perfect crystal.", "r²SCAN": 0.51, "HSE06": 0.53, "PBEsol": 0.47}, {"member": "F_O–Sr_Zr(-1)", "note": "The Sr has 6 O at 2.28 to 2.45 Å and 1 F at 2.31 Å. The site of O that holds F is of kind 2 of 2, which has 3 Zr at 2.05 to 2.16 Å in the perfect crystal.", "r²SCAN": 0.46, "HSE06": 0.48, "PBEsol": 0.44}, {"member": "Ga_Zr–Sr_Zr(-3)", "note": "The Sr has 7 O at 2.30 to 2.54 Å.", "r²SCAN": 0.14, "HSE06": 0.15, "PBEsol": 0.13}, {"member": "Ge_Zr–Sr_Zr(-2)", "note": "The Sr has 7 O at 2.30 to 2.54 Å.", "r²SCAN": 0.36, "HSE06": 0.37, "PBEsol": 0.34}, {"member": "N_O–Sr_Zr(+3)", "note": "The Sr has 9 O at 2.20 to 3.12 Å and 1 N at 2.72 Å. The empty site of O is of kind 2 of 2, which has 3 Zr at 2.05 to 2.16 Å in the perfect crystal.", "r²SCAN": 2.89, "HSE06": 3.02, "PBEsol": 2.72}, {"member": "N_O–Sr_Zr(-1)", "note": "The Sr has 6 O at 2.29 to 2.64 Å and 1 N at 2.68 Å. The empty site of O is of kind 2 of 2, which has 3 Zr at 2.05 to 2.16 Å in the perfect crystal.", "r²SCAN": 1.25, "HSE06": 1.28, "PBEsol": 1.19}, {"member": "Nb_Zr–Sr_Zr(-1)", "note": "The Sr has 7 O at 2.28 to 2.45 Å.", "r²SCAN": 0.27, "HSE06": 0.28, "PBEsol": 0.26}, {"member": "Si_Zr–Sr_Zr(-2)", "note": "The Sr has 7 O at 2.26 to 2.53 Å.", "r²SCAN": 0.43, "HSE06": 0.45, "PBEsol": 0.42}, {"member": "Sr_Zr–F_i(-3)", "note": "The Sr has 7 O at 2.32 to 2.52 Å and 1 F at 2.49 Å.", "r²SCAN": 0.14, "HSE06": 0.14, "PBEsol": 0.12}, {"member": "Sr_Zr–H_i(-1)", "note": "The Sr has 7 O at 2.29 to 2.46 Å.", "r²SCAN": 0.33, "HSE06": 0.34, "PBEsol": 0.31}, {"member": "Sr_Zr–Ta_Zr(-1)", "note": "The Sr has 7 O at 2.29 to 2.47 Å.", "r²SCAN": 0.27, "HSE06": 0.29, "PBEsol": 0.27}, {"member": "Sr_Zr–Ti_Zr(-2)", "note": "The Sr has 7 O at 2.29 to 2.51 Å.", "r²SCAN": 0.35, "HSE06": 0.36, "PBEsol": 0.34}, {"member": "Sr_Zr–v_O(-2)", "note": "The Sr has 6 O at 2.30 to 2.56 Å. The empty site of O is of kind 2 of 2, which has 3 Zr at 2.05 to 2.16 Å in the perfect crystal.", "r²SCAN": 0.15, "HSE06": 0.12, "PBEsol": 0.16}, {"member": "Sr_Zr–v_O(0)", "note": "The Sr has 7 O at 2.28 to 3.07 Å. The empty site of O is of kind 2 of 2, which has 3 Zr at 2.05 to 2.16 Å in the perfect crystal.", "r²SCAN": 1.39, "HSE06": 1.43, "PBEsol": 1.32}], "agreement": {"margin": 0.1, "all methods": {"on_each_member's_sign": {"agree": 19, "disagree": 0}, "on_each_pair's_order": {"agree": 137, "disagree": 0, "too_close_to_tell": 34}}, "HSE06 against r²SCAN": {"on_each_member's_sign": {"agree": 19, "disagree": 0}, "on_each_pair's_order": {"agree": 140, "disagree": 0, "too_close_to_tell": 31}, "mean_difference": 0.0258, "mean_absolute_difference_as_percent_of_the_mean_size": 3.8, "mean_absolute_difference_in_changes_between_members_as_percent_of_their_mean_size": 4.6}, "PBEsol against r²SCAN": {"on_each_member's_sign": {"agree": 19, "disagree": 0}, "on_each_pair's_order": {"agree": 137, "disagree": 0, "too_close_to_tell": 34}, "mean_difference": -0.0416, "mean_absolute_difference_as_percent_of_the_mean_size": 5.4, "mean_absolute_difference_in_changes_between_members_as_percent_of_their_mean_size": 5.8}}}]}